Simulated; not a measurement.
{"film": "amorphous In–Zn oxide (In:Zn = 5:1)", "defect": "a doubly ionised oxygen vacancy", "series": "Oxygen vacancies in whole cells of amorphous In–Ga–Zn oxides, from film to film", "method": "Plane-wave PAW DFT in our DFT code, at the one k-point (¼, ¼, ¼) and at the film's own fixed lattice. r²SCAN found the structures, with the middle of a smooth cutoff at 330 eV in the searches and then at 540 eV. HSE06, DD-PBE0 and HISS are single points at those structures, at 510 eV. DD-PBE0 has 1/ε∞ = 0.244 of exact exchange, by the film's calculated ε∞, and HISS is a double range-separated hybrid. An even number of electrons was relaxed without spin, and then tested for a lower magnetic state in r²SCAN, but not in the hybrids. \"HSE06, relaxed\" has each structure converged again in HSE06. The search alone was at the k-point (½, ½, ½). A site is named by the metals about its O in the perfect film. A vacancy's site is the O's place that is left over when all O are matched to those by the least movement. The vacancy was relaxed at every O, and again with each near O halfway into it. Further starts came from a learned potential, which relaxed nine hard shakes at every O, and annealed the 16 lowest sites for 16 ps at up to 900 K. The neutral vacancy was relaxed at every O and about the lowest ionised forms, with metals drawn together, but had no anneal of its own, which may raise the level. A neutral form counts only if it keeps its electrons, though one that gives them to the conduction band may lie lower. A minimum or a hop wasn't kept if its atoms that move over 0.5 Å (16 or more, for a neutral form) form a chain across the cell, and so join their own images. A glass can relax for good when it's disturbed. So at low or limiting minima the defect was undone and the film relaxed, and any gain of over 0.05 eV was added back there, and at each minimum that is nearer to that film than to the first. That test can miss a gain, so a low site may still owe some of its depth to one. It can also find a gain that a form hadn't taken, which puts that form too high. A vacancy's O was put back in its own place and in other holes, 24 of them for the lowest sites. Hops between those minima were then tried in rounds, the likeliest to carry the flow first, by nudged elastic bands, and each saddle was converged and relaxed down both sides. It gets the lesser of their gains, and lies no lower than either. A converged elastic band also joins its own ends, at its top, and a low one that failed to was run longer, with twice the images. A band can step over a narrow saddle or a gain, or pass through a minimum or a hop that spans the cell, and so may join its ends too low. A minimum's chain across the cell was counted from the first film. But once the search had ended, up to two refused minima of charge +2 were tested further, if they lay over 0.05 eV under the lowest and had no chain as counted from a film that had relaxed for good. Each was kept if it stayed that low after more tests for a gain, and also after allowing for its change against plain vacancies in a cell four times as large. A gain that those tests found was also added back at any kept minimum that is nearer to its film than to every earlier one. The long-range barrier is the top of the lowest way that was found from a site to its own periodic image, over the cell's lowest site, without the zero-point energy. The diffusivity D is that of one defect in equilibrium on the whole periodic network, as the mean of three axes. The search aims at the lowest way in any direction, so D is often that of one channel, which repeats from cell to cell. Rates are from harmonic transition-state theory with quantum modes and no thermal expansion, times Skodje and Truhlar's tunnelling factor for a parabolic barrier. A prefactor is one saddle's rate divided by exp(−barrier/kT), so it includes the zero-point energy, which the barrier leaves out. Every method's rate has r²SCAN's prefactor, in which any other mode within 15 cm⁻¹ of zero counts as 15. The modes are the whole cell's, at the search's settings. A site's share of the time includes its vibrations' free energy, and a rate from the lowest site counts only for that site's share. Only the sites and saddles that matter most were converged at 540 eV, and have their own hybrids and modes. The rest keep the search's energies, moved as those moved on average, though a hybrid can reorder them by a few tenths of an eV. A linear fit of ours, of the hybrids' energies to interatomic distances, then picked any further minima of charge +2 that a hybrid might put under the lowest, and up to three of those were converged too. One was passed over if it lay in another relaxed film, or if its own or a neighbour's undoing showed a gain in r²SCAN, or by that fit one of over half its depth in a hybrid. No value is the fit's. It also picked saddles to converge, where their assumed heights made a hybrid's way across seem too low or too high. A step's free energy is never taken as lower than that of either end. Where unconverged minima more than halved D in that way, the weightiest were converged too. A missed hop would make D too low, and a missed deeper site too high. A real film also has rarer and deeper sites than one cell, and other defects that trap, so fewer defects should move more slowly there. A formation energy has the Fermi level at the same method's conduction edge, with the atoms at rest, counts O from ½O₂ and H from ½H₂, and has Kumagai and Oba's correction for a charge's images, as the mean over the cell's converged structures at that charge. The level is the Fermi level at which the lowest forms that were found at the two charges tie, wherever they lie in the cell. It's counted from that edge, so one in the gap is negative. D is the vacancy's, as the net flow of O that it carries, and not a tracer's. D at the edge is for the Fermi level at the conduction edge, if the ionised vacancy freely becomes the cell's lowest neutral one, which is assumed not to move. That one's hops would raise it, and a lower neutral form would lower it. It leaves out the charge +1, and the change in vibrations between those two. In, Ga and Zn count as bonded to O within 2.65, 2.35 and 2.5 Å, and to H within 2.45, 2.2 and 2.25. A bond to O is broken or made if it passes that by 0.15 Å on both sides.", "film's_making": "The film is modelled by 7 cubic, periodic and stoichiometric cells of 174 atoms, with no surface and no hydrogen of their own. A learned potential cooled each from a melt, at 30 K/ps from 1,900 to 700 K, at no pressure. Most compositions were cooled more slowly, but those like this one then tend to crystallise. 1 more of this film's cells was dropped for beginning to crystallise. r²SCAN relaxed the cells to zero pressure, though a cube keeps a shear stress of about 1 GPa, and aged them: it put a vacancy (neutral, and +2) or a proton at each O, or a hydride beside each metal atom, relaxed, undid that and relaxed again, and kept any form that was over 0.04 eV lower with no O–O or metal–metal bond. A wider search can still find lower ones. A sputtered or ALD film isn't made so, and its structure may differ.", "known_errors": "An ionised vacancy's change fills much of so small a cell, so one cell's figures are rough. In six cells of different compositions, r²SCAN's search went on with more starts at every O, about 65% more hops and a longer anneal at 1,000 K. That found a lower way across in three, by 0.10 to 0.32 eV, and moved the barrier by 0.13 eV (root mean square; 9%) and D at 300 °C by 0.9 of a decade. In 12 cells the lowest site and the two weightiest saddles were converged again in a cell eight times as large, in r²SCAN at the lower cutoff and with no new search. The heights of 19 saddles moved by 0.27 eV (root mean square; 19% of the mean barrier), and by up to 0.8, while 5 didn't converge. None of those cells was of lowered density. A minimum that is nearer to several relaxed films than to the first takes the greatest of their gains, which may be too much. At the search's own sites every method takes r²SCAN's gain, which the lowest has in about a third of the cells. Some of a site's depth in a hybrid may be a gain of the film's that r²SCAN lacks. The remaining tests were of single hops in such films. At the full cutoff and with opposite finite differences, 12 hops' r²SCAN prefactors moved by 0.08 of a decade (root mean square; 20%), but the harmonic approximation itself wasn't tested. At the same structures, 31 r²SCAN barriers differed in VASP by 0.05 eV (root mean square; 6%). Against the RPA at the same structures, 36 barriers of defects with H were on average 12% lower in r²SCAN, and 7 to 8% in HSE06 and DD-PBE0, while HISS's scattered by 12%. For 24 of bare vacancies, the root mean square difference was 5% in HSE06 and DD-PBE0, 10% in r²SCAN and 14% in HISS.", "lab_check": "We found no measured barrier or rate that is known to be this defect's, so these values are unchecked. Models of films' anneals and transistors' drift that were built on like calculations have missed their tests against measurements.", "cell": {"name": "cell 3", "atoms": "In60 Zn12 O102", "side_Å": 13.24, "film's_density_g/cm³": 6.63, "defects_per_cm³": "4e+20"}, "search": "707 relaxations and 630 tried hops gave 503 minima and 308 saddles that were kept. Of those, 6 sites and 9 tops were converged at 540 eV and kept, which in r²SCAN at 300 °C have 95% of the defect's time and 90% of the resistance. The main ones are given.", "lowest_sites": [{"site": "O 105 (In2Zn)", "film's_change": {"furthest_move": "In by 1.56 Å", "move_over_0.5_Å": "7 In and 12 O", "bonds_broken": "14 In–O", "bonds_made": "12 In–O and 1 Zn–O"}, "over_the_lowest_eV": {"r²SCAN": 0.0, "HSE06": 0.0, "DD-PBE0": 0.0, "HISS": 0.0, "HSE06, relaxed": 0.0}, "share_of_the_defect's_time_in_r²SCAN": {"100 °C": "55%", "400 °C": "34%"}, "notes": ["Here or in a minimum beside it the film itself has relaxed for good, for which 0.96 eV, from the search, was added to every method's energy."]}, {"site": "O 111 (In4)", "film's_change": {"furthest_move": "In by 1.86 Å", "move_over_0.5_Å": "4 In and 11 O", "bonds_broken": "8 In–O and 1 Zn–O", "bonds_made": "10 In–O and 1 Zn–O"}, "over_the_lowest_eV": {"r²SCAN": 0.03, "HSE06": 0.04, "DD-PBE0": 0.05, "HISS": 0.02, "HSE06, relaxed": 0.07}, "share_of_the_defect's_time_in_r²SCAN": {"100 °C": "12%", "400 °C": "11%"}}, {"site": "O 111 (In4)", "film's_change": {"furthest_move": "In by 1.88 Å", "move_over_0.5_Å": "2 In and 3 O", "bonds_broken": "4 In–O", "bonds_made": "4 In–O"}, "over_the_lowest_eV": {"r²SCAN": 0.05, "HSE06": 0.02, "DD-PBE0": 0.03, "HISS": 0.0, "HSE06, relaxed": 0.02}, "share_of_the_defect's_time_in_r²SCAN": {"100 °C": "21%", "400 °C": "28%"}}], "lowest_way_across_in_r²SCAN": {"steps": 7, "sites": "O 152 (In4), O 105 (In2Zn), O 137 (In2Zn), O 157 (In4), O 152 (In4)"}, "limiting_steps": [{"step": "O moves into the vacancy", "top": "a saddle", "sites": ["In4", "In4"], "O_moves_Å": 2.23, "film's_change": {"furthest_move": "O by 2.23 Å", "move_over_0.5_Å": "2 O and 2 In", "bonds_broken": "4 In–O", "bonds_made": "5 In–O"}, "moving_O's_metals": "In at 2.16 Å (6 O), In at 2.19 Å (6 O), In at 2.51 Å (6 O), In at 2.59 Å (5 O)", "atoms_within_3.5_Å_of_the_moving_O_xyz": "O 0.00 0.00 0.00; In -1.08 -1.70 0.77; In 1.97 0.72 -0.63; In -2.15 0.40 -1.24; In 0.51 0.81 2.40; O -1.02 -0.52 2.62; O 0.80 -2.78 0.57; O -2.00 2.24 -0.44; O 1.78 -0.52 -2.48; O 2.34 1.33 1.58; O 1.34 2.72 -0.77; O -3.06 -0.75 0.58; O -1.84 -1.48 -2.22; In 0.00 -1.44 -3.01; O -0.10 2.77 2.14", "imaginary_wavenumber_cm⁻¹": 103, "over_the_lowest_site_eV": {"r²SCAN": 1.17, "HSE06": 1.41, "DD-PBE0": 1.41, "HSE06, relaxed": 1.42}, "prefactor_from_r²SCAN's_lowest_site_THz": {"100 °C": 300.0, "200 °C": 260.0, "300 °C": 250.0, "400 °C": 240.0}, "share_of_the_network's_resistance_in_r²SCAN": {"100 °C": "94%", "400 °C": "62%"}, "sets_the_barrier_in": ["r²SCAN", "HSE06", "DD-PBE0", "HSE06, relaxed"]}, {"step": "O moves into the vacancy", "top": "a saddle", "sites": ["In2Zn", "In2Zn"], "O_moves_Å": 1.88, "film's_change": {"furthest_move": "O by 1.88 Å", "move_over_0.5_Å": "2 O and 1 In", "bonds_broken": "4 In–O and 1 Zn–O", "bonds_made": "4 In–O"}, "moving_O's_metals": "Zn at 1.87 Å (4 O), In at 2.02 Å (5 O)", "imaginary_wavenumber_cm⁻¹": 71, "over_the_lowest_site_eV": {"r²SCAN": 0.93, "HSE06": 1.11, "DD-PBE0": 1.11, "HSE06, relaxed": 1.12}, "prefactor_from_r²SCAN's_lowest_site_THz": {"100 °C": 29.0, "200 °C": 29.0, "300 °C": 28.0, "400 °C": 28.0}, "share_of_the_network's_resistance_in_r²SCAN": {"100 °C": "0%", "400 °C": "9%"}}, {"step": "the film rearranges about the defect", "top": "a saddle", "sites": ["In4", "In4"], "O_moves_Å": 0.91, "film's_change": {"furthest_move": "O by 0.91 Å", "move_over_0.5_Å": "7 O and 2 In", "bonds_broken": "6 In–O", "bonds_made": "4 In–O"}, "moving_O's_metals": "Zn at 1.89 Å (4 O), Zn at 1.95 Å (4 O), Zn at 1.98 Å (4 O)", "atoms_within_3.5_Å_of_the_moving_O_xyz": "O 0.00 0.00 0.00; Zn -1.04 1.34 -0.82; Zn 0.31 -1.89 -0.35; Zn 0.56 1.39 1.30; O 1.93 -1.82 0.86; In 2.09 1.25 -1.45; O 2.41 1.48 0.67; O -0.55 2.89 0.53; O 0.23 2.28 -2.12; In 0.98 -1.37 2.76; In -2.74 -0.83 1.68; O 1.92 -0.38 -2.70; O -1.10 -1.51 2.79; O -3.01 -1.47 -0.31; O -0.30 1.67 2.99", "imaginary_wavenumber_cm⁻¹": 81, "over_the_lowest_site_eV": {"r²SCAN": 1.28, "DD-PBE0": 1.48}, "prefactor_from_r²SCAN's_lowest_site_THz": {"100 °C": 230.0, "200 °C": 230.0, "300 °C": 230.0, "400 °C": 230.0}, "share_of_the_network's_resistance_in_r²SCAN": {"100 °C": "1%", "400 °C": "5%"}}, {"step": "O moves into the vacancy", "top": "a saddle", "sites": ["In4", "In2Zn"], "O_moves_Å": 1.52, "film's_change": {"furthest_move": "O by 1.52 Å", "move_over_0.5_Å": "2 O", "bonds_broken": "1 In–O", "bonds_made": "2 In–O"}, "moving_O's_metals": "In at 2.00 Å (6 O), In at 2.04 Å (5 O)", "imaginary_wavenumber_cm⁻¹": 156, "over_the_lowest_site_eV": {"r²SCAN": 1.5, "HSE06": 1.52, "DD-PBE0": 1.53, "HSE06, relaxed": 1.53}, "prefactor_from_r²SCAN's_lowest_site_THz": {"100 °C": 16.0, "200 °C": 19.0, "300 °C": 21.0, "400 °C": 22.0}, "share_of_the_network's_resistance_in_r²SCAN": {"100 °C": "0%", "400 °C": "0%"}, "sets_the_barrier_in": ["HISS"]}], "long-range_barrier_eV": {"r²SCAN": 1.17, "HSE06": 1.41, "DD-PBE0": 1.41, "HISS": 1.49, "HSE06, relaxed": 1.42}, "its_range_across_methods": {"eV": 0.31, "percent_of_their_mean": 23}, "that_barrier_plus_the_lowest_site's_formation_energy_eV": {"r²SCAN": 2.09, "HSE06": 2.29, "DD-PBE0": 2.85, "HISS": 3.35, "HSE06, relaxed": 2.39}, "plainly_relaxed_vacancies_over_the_lowest_site_in_r²SCAN_eV": {"least": 0.24, "median": 1.23}, "level_(+2/0)_between_the_lowest_forms,_from_the_conduction_edge_eV": {"r²SCAN": 0.79, "HSE06": 0.65, "DD-PBE0": 0.36, "HISS": 0.32, "HSE06, relaxed": 0.6}, "diffusivity": {"100 °C": {"log10_of_D_in_cm²/s": {"r²SCAN": -15.8, "HSE06": -19.1, "DD-PBE0": -19.0, "HISS": -21.4, "HSE06, relaxed": -19.1}, "range_in_decades": 5.6, "log10_of_D_at_the_edge": "the same"}, "200 °C": {"log10_of_D_in_cm²/s": {"r²SCAN": -12.6, "HSE06": -15.2, "DD-PBE0": -15.0, "HISS": -17.0, "HSE06, relaxed": -15.2}, "range_in_decades": 4.4, "log10_of_D_at_the_edge": "the same"}, "300 °C": {"log10_of_D_in_cm²/s": {"r²SCAN": -10.6, "HSE06": -12.6, "DD-PBE0": -12.5, "HISS": -14.1, "HSE06, relaxed": -12.6}, "range_in_decades": 3.6, "log10_of_D_at_the_edge": "the same"}, "400 °C": {"log10_of_D_in_cm²/s": {"r²SCAN": -9.1, "HSE06": -10.8, "DD-PBE0": -10.7, "HISS": -12.1, "HSE06, relaxed": -10.8}, "range_in_decades": 3.0, "log10_of_D_at_the_edge": "the same"}}, "Arrhenius_fit_of_D": {"activation_energy_eV": {"r²SCAN": 1.12, "HSE06": 1.39, "DD-PBE0": 1.38, "HISS": 1.55, "HSE06, relaxed": 1.39}, "log10_of_D0_in_cm²/s": {"r²SCAN": -0.8, "HSE06": -0.4, "DD-PBE0": -0.4, "HISS": -0.5, "HSE06, relaxed": -0.3}}, "notes": ["The defect was undone at 26 minima of charge +2, and gains of up to 0.96 eV were added back at 71 of all 503. Without that, r²SCAN's barrier in the search would be 2.07 eV and not 1.15.", "In the search's r²SCAN a refused minimum lay 0.07 eV (6% of the long-range barrier) under the lowest site, in a film that had relaxed for good, with the gain that was then known added back. It wasn't kept, as its own or a neighbouring minimum's test found a still lower film, though it may not have taken all that gain.", "At 1 of the converged sites and tops the run in relaxed HSE06 failed or moved away, so the HSE06 single point stands in, plus the others' mean change on relaxing."], "run_times": ["rough r²SCAN relaxations of a search, in our DFT code, 167 runs (174 atoms): 67 to 1,193 s each on 4 vCPUs (AMD EPYC, Intel Xeon).", "rough r²SCAN searches for saddles, from guesses or nudged elastic bands, with their descents, in our DFT code, 496 runs (173 atoms): 86 to 7,430 s each on 4 vCPUs (AMD EPYC, Intel Xeon).", "rough r²SCAN nudged elastic bands with twice the images, and their saddles and descents, in our DFT code (173 atoms): 2,649 s on 8 vCPUs (Intel Xeon).", "rough r²SCAN relaxations of a search, in our DFT code, 61 runs (174 atoms): 41 to 1,100 s each on 8 vCPUs (AMD EPYC, AMD EPYC 9755, Intel Xeon).", "r²SCAN relaxation and single point, in our DFT code, 6 runs (173 atoms): 179 to 646 s each on 8 vCPUs (AMD EPYC, Intel Xeon).", "single points in HSE06, DD-PBE0, HISS, with the search for lower states, in our DFT code, 15 runs (173 atoms): 39 to 63 s each on one H100.", "HSE06 relaxation and single point, in our DFT code, 6 runs (173 atoms): 23 to 28 s each on one H100.", "the whole cell's rough r²SCAN force constants, by finite differences, in our DFT code, 15 runs (173 atoms): 135 to 184 s each on one H100.", "r²SCAN saddle search and single point, in our DFT code, 9 runs (173 atoms): 223 to 963 s each on 8 vCPUs (AMD EPYC, Intel Xeon).", "HSE06 saddle search and single point, in our DFT code, 8 runs (173 atoms): 33 to 40 s each on one H100.", "the molecule O₂ in each method, in our DFT code (2 atoms): 76 s on one H200."]}